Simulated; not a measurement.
{"formula": "Ca2Nb2O7", "space_group": "P-1", "property": "infrared spectrum", "method": {"name": "r²SCAN, from the harmonic vibrations at Γ and the Born charges", "program": "dft", "known_error": "In our tests of r²SCAN on 200 measured infrared and Raman lines of 41 crystals, half of the frequencies were within 1.6% and nine in ten within 7%, soft ones worst, but no intensity was compared with a measurement."}, "notes": ["By symmetry, the optical modes are 33Ag, seen in Raman spectra alone; and 30Au, seen in infrared spectra alone.", "Only a few kinds of bond are examined in naming a mode's motion, so it may also stretch others.", "The lines are at their harmonic, transverse frequencies. Stability away from Γ wasn't calculated. Intensities are areas, averaged over directions and for a mole of the formula as it's written. A relative one has the largest as 100, and is null where symmetry forbids the line. Only the main shares of the kinetic energy are given.", "The remaining notes are on the crystal's structure and ground state.", "In a wide-gap oxide of Ti, V, Nb, Ta, Mo or W, the gap in r²SCAN is typically 0 to 15% below the measured edge of absorption, by our tests."], "caution": "Some of these results are doubtful; see the notes after them.", "structure": {"cell": {"a": 6.922, "b": 7.282, "c": 7.302, "alpha": 82.17, "beta": 80, "gamma": 64.12}, "sites": [["Ca", "2i", 0.2417, 0.3467, 0.3411], ["Ca", "2i", 0.252, 0.743, 0.9678], ["Nb", "2i", 0.2342, 0.8429, 0.453], ["Nb", "2i", 0.2898, 0.2426, 0.839], ["O", "2i", 0.0494, 0.14, 0.4248], ["O", "2i", 0.1325, 0.1065, 0.9638], ["O", "2i", 0.1338, 0.4245, 0.6647], ["O", "2i", 0.2769, 0.6627, 0.2838], ["O", "2i", 0.3421, 0.3789, 0.0114], ["O", "2i", 0.3853, 0.7445, 0.6529], ["O", "2i", 0.4521, 0.9438, 0.2898]], "relaxed_in": "r²SCAN", "starting_structure": "a guess, made by putting other elements into another crystal's structure, and relaxing or resizing it with learned potentials"}, "values": {"infrared_active_lines": 30, "strongest_line_cm-1": 695, "its_intensity_km_per_mol": 1575, "total_intensity_km_per_mol": 9258, "highest_polar_longitudinal_frequency_cm-1": 891, "lines": [{"frequency_cm-1": 75, "symmetry": "Ag", "relative_intensity": null, "raman_active": true, "kinetic_energy": "Nb 45%, O 34%, Ca 20%"}, {"frequency_cm-1": 76, "symmetry": "Au", "relative_intensity": 0, "raman_active": false, "kinetic_energy": "Nb 40%, Ca 33%, O 27%", "motion": "bends Nb₄O₁₄ groups"}, {"frequency_cm-1": 97, "symmetry": "Ag", "relative_intensity": null, "raman_active": true, "kinetic_energy": "O 53%, Ca 32%"}, {"frequency_cm-1": 103, "symmetry": "Ag", "relative_intensity": null, "raman_active": true, "kinetic_energy": "O 41%, Nb 38%, Ca 21%", "motion": "bends Nb₄O₁₄ groups"}, {"frequency_cm-1": 112, "symmetry": "Ag", "relative_intensity": null, "raman_active": true, "kinetic_energy": "Nb 53%, O 36%", "motion": "turns Nb₄O₁₄ groups"}, {"frequency_cm-1": 115, "symmetry": "Au", "relative_intensity": 0, "raman_active": false, "kinetic_energy": "Nb 48%, O 34%, Ca 18%", "motion": "bends Nb₄O₁₄ groups"}, {"frequency_cm-1": 132, "symmetry": "Ag", "relative_intensity": null, "raman_active": true, "kinetic_energy": "Nb 46%, O 43%", "motion": "bends Nb₄O₁₄ groups"}, {"frequency_cm-1": 134, "symmetry": "Au", "relative_intensity": 4, "raman_active": false, "kinetic_energy": "Ca 54%, Nb 26%, O 20%"}, {"frequency_cm-1": 135, "symmetry": "Ag", "relative_intensity": null, "raman_active": true, "kinetic_energy": "Nb 45%, O 45%"}, {"frequency_cm-1": 146, "symmetry": "Au", "relative_intensity": 0, "raman_active": false, "kinetic_energy": "O 77%", "motion": "bends Nb₄O₁₄ groups"}, {"frequency_cm-1": 146, "symmetry": "Ag", "relative_intensity": null, "raman_active": true, "kinetic_energy": "O 60%, Nb 27%", "motion": "bends Nb₄O₁₄ groups"}, {"frequency_cm-1": 162, "symmetry": "Au", "relative_intensity": 2, "raman_active": false, "kinetic_energy": "Nb 41%, O 33%, Ca 26%", "motion": "bends Nb₄O₁₄ groups"}, {"frequency_cm-1": 165, "symmetry": "Ag", "relative_intensity": null, "raman_active": true, "kinetic_energy": "Ca 59%, O 34%"}, {"frequency_cm-1": 172, "symmetry": "Au", "relative_intensity": 12, "raman_active": false, "kinetic_energy": "Ca 64%, Nb 18%, O 18%"}, {"frequency_cm-1": 173, "symmetry": "Ag", "relative_intensity": null, "raman_active": true, "kinetic_energy": "O 63%, Ca 32%", "motion": "bends Nb₄O₁₄ groups"}, {"frequency_cm-1": 180, "symmetry": "Ag", "relative_intensity": null, "raman_active": true, "kinetic_energy": "Ca 48%, O 38%"}, {"frequency_cm-1": 181, "symmetry": "Au", "relative_intensity": 9, "raman_active": false, "kinetic_energy": "O 73%", "motion": "bends Nb₄O₁₄ groups"}, {"frequency_cm-1": 187, "symmetry": "Au", "relative_intensity": 7, "raman_active": false, "kinetic_energy": "O 59%, Ca 37%", "motion": "bends Nb₄O₁₄ groups"}, {"frequency_cm-1": 199, "symmetry": "Ag", "relative_intensity": null, "raman_active": true, "kinetic_energy": "Ca 57%, Nb 23%, O 20%"}, {"frequency_cm-1": 212, "symmetry": "Au", "relative_intensity": 10, "raman_active": false, "kinetic_energy": "Ca 54%, Nb 23%, O 23%"}, {"frequency_cm-1": 214, "symmetry": "Ag", "relative_intensity": null, "raman_active": true, "kinetic_energy": "O 58%, Ca 32%", "motion": "bends Nb₄O₁₄ groups"}, {"frequency_cm-1": 219, "symmetry": "Au", "relative_intensity": 18, "raman_active": false, "kinetic_energy": "O 68%, Ca 27%", "motion": "bends Nb₄O₁₄ groups"}, {"frequency_cm-1": 227, "symmetry": "Ag", "relative_intensity": null, "raman_active": true, "kinetic_energy": "Ca 48%, O 40%"}, {"frequency_cm-1": 231, "symmetry": "Ag", "relative_intensity": null, "raman_active": true, "kinetic_energy": "Ca 52%, O 37%"}, {"frequency_cm-1": 241, "symmetry": "Au", "relative_intensity": 10, "raman_active": false, "kinetic_energy": "O 52%, Ca 41%"}, {"frequency_cm-1": 243, "symmetry": "Au", "relative_intensity": 16, "raman_active": false, "kinetic_energy": "Ca 56%, O 39%"}, {"frequency_cm-1": 248, "symmetry": "Ag", "relative_intensity": null, "raman_active": true, "kinetic_energy": "Ca 49%, O 39%"}, {"frequency_cm-1": 260, "symmetry": "Ag", "relative_intensity": null, "raman_active": true, "kinetic_energy": "O 55%, Ca 29%, Nb 16%", "motion": "bends Nb₄O₁₄ groups"}, {"frequency_cm-1": 263, "symmetry": "Au", "relative_intensity": 9, "raman_active": false, "kinetic_energy": "O 61%, Ca 28%", "motion": "bends Nb₄O₁₄ groups"}, {"frequency_cm-1": 273, "symmetry": "Ag", "relative_intensity": null, "raman_active": true, "kinetic_energy": "O 58%, Ca 30%", "motion": "bends Nb₄O₁₄ groups"}, {"frequency_cm-1": 278, "symmetry": "Au", "relative_intensity": 5, "raman_active": false, "kinetic_energy": "O 68%, Nb 20%", "motion": "bends Nb₄O₁₄ groups"}, {"frequency_cm-1": 280, "symmetry": "Au", "relative_intensity": 8, "raman_active": false, "kinetic_energy": "O 75%, Ca 16%", "motion": "bends Nb₄O₁₄ groups"}, {"frequency_cm-1": 293, "symmetry": "Ag", "relative_intensity": null, "raman_active": true, "kinetic_energy": "O 75%, Nb 18%", "motion": "bends Nb₄O₁₄ groups"}, {"frequency_cm-1": 304, "symmetry": "Au", "relative_intensity": 5, "raman_active": false, "kinetic_energy": "O 82%", "motion": "bends Nb₄O₁₄ groups"}, {"frequency_cm-1": 308, "symmetry": "Ag", "relative_intensity": null, "raman_active": true, "kinetic_energy": "O 60%, Nb 26%", "motion": "bends Nb₄O₁₄ groups"}, {"frequency_cm-1": 310, "symmetry": "Au", "relative_intensity": 39, "raman_active": false, "kinetic_energy": "O 61%, Ca 30%", "motion": "bends Nb₄O₁₄ groups"}, {"frequency_cm-1": 327, "symmetry": "Ag", "relative_intensity": null, "raman_active": true, "kinetic_energy": "O 71%, Nb 19%", "motion": "bends Nb₄O₁₄ groups"}, {"frequency_cm-1": 343, "symmetry": "Au", "relative_intensity": 6, "raman_active": false, "kinetic_energy": "O 89%", "motion": "bends Nb₄O₁₄ groups"}, {"frequency_cm-1": 346, "symmetry": "Ag", "relative_intensity": null, "raman_active": true, "kinetic_energy": "O 93%", "motion": "bends Nb₄O₁₄ groups"}, {"frequency_cm-1": 352, "symmetry": "Ag", "relative_intensity": null, "raman_active": true, "kinetic_energy": "O 86%", "motion": "bends Nb₄O₁₄ groups"}, {"frequency_cm-1": 355, "symmetry": "Au", "relative_intensity": 2, "raman_active": false, "kinetic_energy": "O 95%", "motion": "bends Nb₄O₁₄ groups"}, {"frequency_cm-1": 365, "symmetry": "Ag", "relative_intensity": null, "raman_active": true, "kinetic_energy": "O 79%, Nb 17%", "motion": "bends Nb₄O₁₄ groups"}, {"frequency_cm-1": 370, "symmetry": "Au", "relative_intensity": 14, "raman_active": false, "kinetic_energy": "O 88%", "motion": "bends Nb₄O₁₄ groups"}, {"frequency_cm-1": 383, "symmetry": "Au", "relative_intensity": 4, "raman_active": false, "kinetic_energy": "O 95%", "motion": "bends Nb₄O₁₄ groups"}, {"frequency_cm-1": 403, "symmetry": "Ag", "relative_intensity": null, "raman_active": true, "kinetic_energy": "O 92%", "motion": "bends Nb₄O₁₄ groups"}, {"frequency_cm-1": 440, "symmetry": "Au", "relative_intensity": 13, "raman_active": false, "kinetic_energy": "O 97%", "motion": "stretches Nb–O"}, {"frequency_cm-1": 452, "symmetry": "Ag", "relative_intensity": null, "raman_active": true, "kinetic_energy": "O 89%", "motion": "stretches Nb–O"}, {"frequency_cm-1": 537, "symmetry": "Ag", "relative_intensity": null, "raman_active": true, "kinetic_energy": "O 96%", "motion": "stretches Nb–O antisymmetrically"}, {"frequency_cm-1": 550, "symmetry": "Au", "relative_intensity": 86, "raman_active": false, "kinetic_energy": "O 87%", "motion": "stretches Nb–O"}, {"frequency_cm-1": 605, "symmetry": "Au", "relative_intensity": 74, "raman_active": false, "kinetic_energy": "O 77%, Nb 23%", "motion": "stretches Nb–O"}, {"frequency_cm-1": 678, "symmetry": "Ag", "relative_intensity": null, "raman_active": true, "kinetic_energy": "O 83%, Nb 16%", "motion": "stretches Nb–O"}, {"frequency_cm-1": 693, "symmetry": "Ag", "relative_intensity": null, "raman_active": true, "kinetic_energy": "O 88%", "motion": "stretches Nb–O"}, {"frequency_cm-1": 695, "symmetry": "Au", "relative_intensity": 100, "raman_active": false, "kinetic_energy": "O 78%, Nb 21%", "motion": "stretches Nb–O antisymmetrically"}, {"frequency_cm-1": 715, "symmetry": "Au", "relative_intensity": 23, "raman_active": false, "kinetic_energy": "O 83%, Nb 16%", "motion": "stretches Nb–O"}, {"frequency_cm-1": 727, "symmetry": "Ag", "relative_intensity": null, "raman_active": true, "kinetic_energy": "O 83%, Nb 17%", "motion": "stretches Nb–O antisymmetrically"}, {"frequency_cm-1": 745, "symmetry": "Au", "relative_intensity": 66, "raman_active": false, "kinetic_energy": "O 79%, Nb 21%", "motion": "stretches Nb–O antisymmetrically"}, {"frequency_cm-1": 747, "symmetry": "Ag", "relative_intensity": null, "raman_active": true, "kinetic_energy": "O 78%, Nb 22%", "motion": "stretches Nb–O antisymmetrically"}, {"frequency_cm-1": 800, "symmetry": "Au", "relative_intensity": 23, "raman_active": false, "kinetic_energy": "O 80%, Nb 19%", "motion": "stretches Nb–O antisymmetrically"}, {"frequency_cm-1": 805, "symmetry": "Ag", "relative_intensity": null, "raman_active": true, "kinetic_energy": "O 82%, Nb 18%", "motion": "stretches Nb–O antisymmetrically"}, {"frequency_cm-1": 839, "symmetry": "Au", "relative_intensity": 18, "raman_active": false, "kinetic_energy": "O 96%", "motion": "stretches Nb–O"}, {"frequency_cm-1": 849, "symmetry": "Au", "relative_intensity": 5, "raman_active": false, "kinetic_energy": "O 99%", "motion": "stretches Nb–O"}, {"frequency_cm-1": 862, "symmetry": "Ag", "relative_intensity": null, "raman_active": true, "kinetic_energy": "O 97%", "motion": "stretches Nb–O"}, {"frequency_cm-1": 867, "symmetry": "Ag", "relative_intensity": null, "raman_active": true, "kinetic_energy": "O 93%", "motion": "stretches Nb–O"}]}, "ground_state": {"method": "r²SCAN", "program": "dft", "energy_above_hull_meV_per_atom": 62, "magnetic_order": "none"}, "notes_on_the_results": {"notes": ["The second strongest line, at 550 cm⁻¹, is 86% as strong as the strongest, so a small error could make them change places.", "The Born charges, as means over directions and each element's atoms, are 2.72 for Ca, 4.37 for Nb and −2.02 for O. A line's dipole needn't follow from the mean Born charges, since their principal values run from 3.59 to 6.33 for Nb and from −4.20 to −0.70 for O.", "The remaining notes are on the crystal's structure and ground state.", "The crystal lies 62 meV per atom above another structure of this formula, in space group Pna2_1."]}, "run_times": {"this_property": ["r²SCAN DFPT Γ-point phonons, permittivity and Born charges with their ground state (22 atoms, 36 k-points, further k-points of its own for the field's response): 2.6 min on 16 vCPUs (Intel Xeon)."]}}